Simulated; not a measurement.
{"series": "The (110) films of Rh (fcc), with F on the upper face", "what_changes": "the thickness", "about": "These values are gathered from the members' own records, and the series may have further members that aren't given here. A pair of members is compared in the methods that have both. The methods disagree on it if two put it in opposite orders, each by more than any stated margin, and it's otherwise too close to tell if one is within that margin. Signs are counted likewise. A percentage is null where the mean size is within the margin. Agreement between methods doesn't show that they're right.", "quantities": [{"quantity": "the ballistic conductance per area along [1-10], in 1/(fΩ m²)", "methods_and_checks": ["Plane-wave DFT in VASP, for perfect, free-standing cuts through the crystal, relaxed in r²SCAN, and scaled to each other method's lattice. The cover has one atom in each repeat of the bare film, or 9.8 per nm². It's perfectly ordered, so it changes the bands but scatters nothing. Its atoms lie 2.7 Å apart, in rows that are 3.8 Å apart and run at 0° to [1-10] and 90° to [001]. Sizes are nominal. The ballistic conductance counts the open channels at 300 K, and isn't a resistivity. It hasn't been checked against measurements."], "members": [{"member": "0.67 nm, of Rh5F", "note": "It has moments in r²SCAN, unlike the bulk in these runs. r²SCAN tends to overestimate a metal's moments, so they may be too large or spurious. The methods differ by over half on the largest moment, which is part of their spread.", "r²SCAN": 1.35, "PBEsol": 1.72, "RPBE": 1.62}, {"member": "1.21 nm, of Rh9F", "note": "It has moments in r²SCAN, unlike the bulk in these runs. r²SCAN tends to overestimate a metal's moments, so they may be too large or spurious. The methods differ by over half on the largest moment, which is part of their spread.", "r²SCAN": 1.43, "PBEsol": 1.52, "RPBE": 1.45}], "agreement": {"margin": 0.07, "all methods": {"on_each_member's_sign": {"agree": 2, "disagree": 0}, "on_each_pair's_order": {"agree": 0, "disagree": 1}}, "PBEsol against r²SCAN": {"on_each_member's_sign": {"agree": 2, "disagree": 0}, "on_each_pair's_order": {"agree": 0, "disagree": 1}, "mean_difference": 0.23, "mean_absolute_difference_as_percent_of_the_mean_size": 16.5, "mean_absolute_difference_in_changes_between_members_as_percent_of_their_mean_size": 350.0}, "RPBE against r²SCAN": {"on_each_member's_sign": {"agree": 2, "disagree": 0}, "on_each_pair's_order": {"agree": 0, "disagree": 1}, "mean_difference": 0.145, "mean_absolute_difference_as_percent_of_the_mean_size": 10.4, "mean_absolute_difference_in_changes_between_members_as_percent_of_their_mean_size": 312.5}}}, {"quantity": "the ballistic conductance per area along [001], in 1/(fΩ m²)", "methods_and_checks": ["Plane-wave DFT in VASP, for perfect, free-standing cuts through the crystal, relaxed in r²SCAN, and scaled to each other method's lattice. The cover has one atom in each repeat of the bare film, or 9.8 per nm². It's perfectly ordered, so it changes the bands but scatters nothing. Its atoms lie 2.7 Å apart, in rows that are 3.8 Å apart and run at 0° to [1-10] and 90° to [001]. Sizes are nominal. The ballistic conductance counts the open channels at 300 K, and isn't a resistivity. It hasn't been checked against measurements."], "members": [{"member": "0.67 nm, of Rh5F", "note": "It has moments in r²SCAN, unlike the bulk in these runs. r²SCAN tends to overestimate a metal's moments, so they may be too large or spurious. The methods differ by over half on the largest moment, which is part of their spread.", "r²SCAN": 1.02, "PBEsol": 1.03, "RPBE": 0.976}, {"member": "1.21 nm, of Rh9F", "note": "It has moments in r²SCAN, unlike the bulk in these runs. r²SCAN tends to overestimate a metal's moments, so they may be too large or spurious. The methods differ by over half on the largest moment, which is part of their spread.", "r²SCAN": 0.988, "PBEsol": 1.13, "RPBE": 1.08}], "agreement": {"margin": 0.07, "all methods": {"on_each_member's_sign": {"agree": 2, "disagree": 0}, "on_each_pair's_order": {"agree": 0, "disagree": 0, "too_close_to_tell": 1}}, "PBEsol against r²SCAN": {"on_each_member's_sign": {"agree": 2, "disagree": 0}, "on_each_pair's_order": {"agree": 0, "disagree": 0, "too_close_to_tell": 1}, "mean_difference": 0.076, "mean_absolute_difference_as_percent_of_the_mean_size": 7.6, "mean_absolute_difference_in_changes_between_members_as_percent_of_their_mean_size": null}, "RPBE against r²SCAN": {"on_each_member's_sign": {"agree": 2, "disagree": 0}, "on_each_pair's_order": {"agree": 0, "disagree": 0, "too_close_to_tell": 1}, "mean_difference": 0.024, "mean_absolute_difference_as_percent_of_the_mean_size": 6.8, "mean_absolute_difference_in_changes_between_members_as_percent_of_their_mean_size": null}}}, {"quantity": "the adsorption energy over half a molecule, in eV", "methods_and_checks": ["Plane-wave DFT in VASP, for perfect, free-standing cuts through the crystal, relaxed in r²SCAN, and scaled to each other method's lattice. The cover has one atom in each repeat of the bare film, or 9.8 per nm². It's perfectly ordered, so it changes the bands but scatters nothing. Its atoms lie 2.7 Å apart, in rows that are 3.8 Å apart and run at 0° to [1-10] and 90° to [001]. Sizes are nominal. The ballistic conductance counts the open channels at 300 K, and isn't a resistivity. It hasn't been checked against measurements."], "members": [{"member": "0.67 nm, of Rh5F", "note": "It has moments in r²SCAN, unlike the bulk in these runs. r²SCAN tends to overestimate a metal's moments, so they may be too large or spurious. The methods differ by over half on the largest moment, which is part of their spread.", "r²SCAN": -2.69, "PBEsol": -2.6, "RPBE": -2.29}, {"member": "1.21 nm, of Rh9F", "note": "It has moments in r²SCAN, unlike the bulk in these runs. r²SCAN tends to overestimate a metal's moments, so they may be too large or spurious. The methods differ by over half on the largest moment, which is part of their spread.", "r²SCAN": -2.78, "PBEsol": -2.63, "RPBE": -2.33}], "agreement": {"margin": 0.03, "all methods": {"on_each_member's_sign": {"agree": 2, "disagree": 0}, "on_each_pair's_order": {"agree": 0, "disagree": 0, "too_close_to_tell": 1}}, "PBEsol against r²SCAN": {"on_each_member's_sign": {"agree": 2, "disagree": 0}, "on_each_pair's_order": {"agree": 0, "disagree": 0, "too_close_to_tell": 1}, "mean_difference": 0.12, "mean_absolute_difference_as_percent_of_the_mean_size": 4.4, "mean_absolute_difference_in_changes_between_members_as_percent_of_their_mean_size": 66.7}, "RPBE against r²SCAN": {"on_each_member's_sign": {"agree": 2, "disagree": 0}, "on_each_pair's_order": {"agree": 1, "disagree": 0}, "mean_difference": 0.425, "mean_absolute_difference_as_percent_of_the_mean_size": 15.5, "mean_absolute_difference_in_changes_between_members_as_percent_of_their_mean_size": 55.6}}}]}